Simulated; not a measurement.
{"series": "Adsorption of CoCp2 on H-ended Si", "what_changes": "the face", "about": "These values are gathered from the members' own records, and the series may have further members that aren't given here. A pair of members is compared in the methods that have both. The methods disagree on it if two put it in opposite orders, each by more than any stated margin, and it's otherwise too close to tell if one is within that margin. Signs are counted likewise. A percentage is null where the mean size is within the margin. Agreement between methods doesn't show that they're right.", "quantities": [{"quantity": "adsorption energy, in eV", "methods_and_checks": ["Plane-wave PAW DFT, with one adsorbate in a periodic slab's cell. A learned potential proposed the poses, r²SCAN+rVV10 relaxed the best, and the other functionals took its lowest structure, which they relaxed again on metals and left as it was elsewhere, so another form may be lower in them. Each value is for the lowest structure found in which the adsorbate stays whole, counted from the clean slab and the free adsorbate, and is negative for binding. A member that reacted in every start, or in effect in its lowest structure, is missing. Reactions weren't searched for and no barrier was calculated, so a member with no remark on a lower product may be only metastable too. Members can also differ in their cell, as each one's coverage shows, and unlike surfaces in their slab's thickness and in how fully they're ended."], "members": [{"member": "Si(100)-(2×1), with one H on each dimer atom", "note": "0.8 per nm²; no bond to the surface; its class is unchecked against measurements; its own record has a doubt", "r²SCAN+rVV10": -0.51, "rev-vdW-DF2": -0.55, "RPBE-D3": -0.51, "HSE06-D3": -0.59}, {"member": "Si(110), with one H on each top Si atom", "note": "0.8 per nm²; no bond to the surface; its class is unchecked against measurements", "r²SCAN+rVV10": -0.41, "rev-vdW-DF2": -0.4, "RPBE-D3": -0.35, "HSE06-D3": -0.44, "ωB97M-V": -0.46}, {"member": "Si(111), with one H on each top Si atom", "note": "0.9 per nm²; no bond to the surface; its class is unchecked against measurements; its own record has a doubt", "r²SCAN+rVV10": -0.4, "rev-vdW-DF2": -0.46, "RPBE-D3": -0.46, "HSE06-D3": -0.47}], "agreement": {"margin": 0.05, "all methods": {"on_each_member's_sign": {"agree": 3, "disagree": 0}, "on_each_pair's_order": {"agree": 1, "disagree": 0, "too_close_to_tell": 2}}, "rev-vdW-DF2 against r²SCAN+rVV10": {"on_each_member's_sign": {"agree": 3, "disagree": 0}, "on_each_pair's_order": {"agree": 2, "disagree": 0, "too_close_to_tell": 1}, "mean_difference": -0.03, "mean_absolute_difference_as_percent_of_the_mean_size": 8.3, "mean_absolute_difference_in_changes_between_members_as_percent_of_their_mean_size": 63.6}, "RPBE-D3 against r²SCAN+rVV10": {"on_each_member's_sign": {"agree": 3, "disagree": 0}, "on_each_pair's_order": {"agree": 1, "disagree": 0, "too_close_to_tell": 2}, "mean_difference": 0.0, "mean_absolute_difference_as_percent_of_the_mean_size": 9.1, "mean_absolute_difference_in_changes_between_members_as_percent_of_their_mean_size": 109.1}, "HSE06-D3 against r²SCAN+rVV10": {"on_each_member's_sign": {"agree": 3, "disagree": 0}, "on_each_pair's_order": {"agree": 2, "disagree": 0, "too_close_to_tell": 1}, "mean_difference": -0.06, "mean_absolute_difference_as_percent_of_the_mean_size": 13.6, "mean_absolute_difference_in_changes_between_members_as_percent_of_their_mean_size": 45.5}}}]}